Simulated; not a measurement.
{"material": "P4/nmm NdOCl(001) on P-4m2 CdZnTe₂(001) [zincblende (100)]", "family": "junctions of semiconductors and insulators", "design": {"substrate": "CdZnTe2", "film": "NdOCl", "fit": 1}, "method": "One abrupt interface between two stoichiometric slabs in vacuum, at 0 K, with the film strained to the substrate. Indices are on the axes of each space group's standard setting. Each crystal was relaxed beforehand in r²SCAN+rVV10 in VASP. The learned potential PET-MAD ranked its faces and endings, and with D3 chose the arrangement, and but for magnetic metals and some other magnets set the film's thinning and inner displacements and each slab's far face, which DFT holds as they are. r²SCAN+rVV10 in our DFT code (PAW, 480 eV, dipole correction) relaxed up to 6 Å on each side of the interface, and the same atoms of each slab alone, for up to three pairs of endings. The values are those of the pair with the highest work of separation less the cost of its two cuts, which is the potential's less what the bare slabs gain in DFT. Band edges are those of the unstrained bulk crystals in HSE06, plus any spin–orbit shift from r²SCAN in VASP, lined up by the atoms' potentials in each slab's middle, and followed to the interface along any field there.", "check_against_measurements": {"summary": "The valence offsets were compared with published measurements on 103 pairs, whatever face was measured, and the conduction offsets on 40, many of them derived from measured gaps. They were 0.91 and 0.93 eV off (root mean square). Half of the valence offsets were within 0.38 eV, but 19 missed by over 1 eV, and the worst by 3.9 eV. Sorted afterwards, those with a face that is said to be made neutral by a partly filled plane, or with a warning of a field, did no better than predicting no change, and those with a gap of over 6 eV were about 1.2 eV off. The work and the dipole are unchecked. About a fifth of the library was added after this comparison: most of its magnets, ordered alloys and semimetals, every crystal of over 24 atoms, and those with Pr, Nd or a noble gas.", "properties": {"valence offset": {"bar": "missed, with a mean error in a change of 0.92 eV, against a bar of 0.35 and 1.76 for predicting no change", "least_change_taken_as_resolved": "0.95 eV"}, "conduction offset": {"bar": "missed, with a mean error in a change of 0.70 eV, against a bar of 0.35 and 1.42 for predicting no change", "least_change_taken_as_resolved": "0.95 eV"}}}, "warnings": ["Under this face, CdZnTe₂'s ordered cell has planes with unlike shares of Cd and Zn, where a random alloy's are alike. So its bare levels and the values belong to this ordering and ending, and needn't be the alloy's.", "The 4f electrons of Nd are held in the core, as for a trivalent atom, by pslibrary's PAW files with an added f projector that was set by agreement with VASP.", "CdZnTe₂ is a small ordered cell, which stands for a crystal whose mixed atoms are usually disordered. Its gap and band edges may differ from a random one's by a few tenths of an eV.", "In real NdOCl, 4f levels can lie inside this gap, which may then be narrower by half an eV or more, and neither code has them.", "Nothing tests how far the two crystals would react in time, or whether this interface could be grown. Other faces, endings or oxygen contents can give very different values."], "caution": "Some of these results are doubtful; see the notes after them.", "substrate": {"formula": "CdZnTe2", "space_group": "P-4m2", "lattice_lengths_A": [4.431, 4.431, 6.381], "face": "(001)", "cells_in_the_ending": 2, "outer_planes_before_relaxing": "Zn, Te₂ at 1.5 Å", "on_the_relaxed_bare_face": "each element's outermost atom lies at a depth of 0.0 Å for Zn, 0.0 Å for Te and 1.8 Å for Cd", "hse06_gap_eV": 1.53, "r2scan_rvv10_gap_without_spin_orbit_coupling_eV": 1.36, "spin_orbit_coupling_included": true, "bare_ionisation_energy_eV": 5.2, "bare_electron_affinity_eV": 3.67}, "film": {"formula": "NdOCl", "space_group": "P4/nmm", "lattice_lengths_A": [4.031, 4.031, 6.765], "face": "(001)", "cells_in_the_ending": 1, "outer_planes_before_relaxing": "Cl, Nd at 1.3 Å, O₂ at 2.5 Å", "on_the_relaxed_bare_face": "each element's outermost atom lies at a depth of 0.0 Å for Cl, 1.4 Å for Nd and 2.7 Å for O", "note": "The lattice lengths are the unstrained crystal's, and the bare levels the strained film's.", "hse06_gap_eV": 5.94, "r2scan_rvv10_gap_without_spin_orbit_coupling_eV": 5.06, "spin_orbit_coupling_included": true, "bare_ionisation_energy_eV": 7.98, "bare_electron_affinity_eV": 2.04}, "fit": "5 cells of NdOCl(001) on 4 of CdZnTe₂(001), with [2-10] along [010], in 78.5 Å² and 154 atoms; the film is strained by −1.7% and −1.7% in the plane and +2.1% along its normal", "values": {"valence_offset_eV": -3.06, "conduction_offset_eV": 1.35, "work_of_separation_J_per_m2": 0.19, "shortest_distance_across_A": 2.85, "interface_dipole_eV": -0.28, "alignment": "straddling (type I), with the lower conduction edge in CdZnTe₂ and the higher valence edge in CdZnTe₂"}, "standard_errors": {}, "definitions": {"valence_offset_eV": "The film's valence edge less the substrate's.", "conduction_offset_eV": "The film's conduction edge less the substrate's.", "work_of_separation_J_per_m2": "The energy to part the interface into two relaxed slabs, with the film still strained.", "shortest_distance_across_A": "The shortest distance between an atom of the substrate and one of the film.", "interface_dipole_eV": "How far joining raises the film's levels against the substrate's, from where a common vacuum level puts them."}, "search": ["the learned potential PET-MAD, with D3's dispersion, relaxed 32 placings, and has a work of separation of 0.20 J/m² for this one", "CdZnTe₂(001) is made neutral by a partly filled outer plane, and ends, before relaxing and in 2 cells of its face, in Zn, Te₂ at 1.5 Å", "NdOCl ends, before relaxing and in one cell of its face, in Cl, Nd at 1.3 Å, O₂ at 2.5 Å", "CdZnTe₂'s indices are on its ordered cell's axes, and its (001) is the (100) face of its parent zincblende", "the potential has no spin, and was given La in place of Nd"], "other_endings": [], "bonding": "shortest distance across 2.85 Å (Cl–Zn, the film's atom first); contacts within 1.17 times their covalent radii and 0.7 Å of both atoms' shortest: none", "structure": {"cell_A": [[0.0, 8.861, 0.0], [-8.861, 0.0, 0.0], [0.0, 0.0, 60.48]], "symbols": "Zn Te Te Cd Cd Te Te Zn Zn Te Te Cd Cd Te Te Zn Zn Te Te Cd Cd Te Te Zn Zn Te Te Cd Cd Te Te Zn Zn Te Te Cd Cd Te Te Zn Zn Te Te Cd Cd Te Te Zn Zn Te Te Cd Cd Te Te Zn Zn Te Te Cd Cd Te Te Zn Cl Nd O O Nd Cl Cl Nd O O Nd Cl Cl Nd O O Nd Cl Cl Nd O O Nd Cl Cl Nd O O Nd Cl Cl Nd O O Nd Cl Cl Nd O O Nd Cl Cl Nd O O Nd Cl Cl Nd O O Nd Cl Cl Nd O O Nd Cl Cl Nd O O Nd Cl Cl Nd O O Nd Cl Cl Nd O O Nd Cl Cl Nd O O Nd Cl Cl Nd O O Nd Cl", "substrate_atoms": 64, "positions_from_the_learned_potential_A": [[-6.64, 2.22, 7.57], [-6.64, 4.67, 7.57], [-2.21, 4.21, 7.57], [-8.85, 8.86, 9.35], [-8.85, 4.43, 9.35], [-0.01, 6.64, 11.1], [-8.85, 2.21, 11.09], [-6.65, 2.22, 12.54], [-6.65, 6.65, 12.54], [-6.65, 4.43, 14.01], [-2.22, 4.43, 14.01], [0.0, 0.0, 15.73], [0.0, 4.43, 15.73], [0.0, 6.65, 17.46], [0.0, 2.22, 17.46], [-6.65, 2.22, 18.93], [-6.65, 6.65, 18.93], [-6.65, 4.43, 20.39], [-2.22, 4.43, 20.39], [0.0, 0.0, 22.12], [0.0, 4.43, 22.12], [0.0, 6.65, 23.84], [0.0, 2.22, 23.84], [-6.65, 2.22, 25.31], [-6.65, 6.65, 25.31], [-6.7, 4.44, 26.76], [-2.24, 4.43, 26.77], [-8.79, 0.07, 28.51], [-0.04, 4.59, 28.54], [-0.03, 6.79, 30.36], [-8.85, 2.33, 30.24], [-6.43, 6.68, 30.68], [-2.21, 6.65, 7.57], [-2.21, 0.24, 7.57], [-6.64, 8.64, 7.57], [-4.42, 4.43, 9.35], [-4.42, 8.86, 9.35], [-4.44, 2.21, 11.1], [-4.42, 6.64, 11.09], [-2.22, 6.65, 12.54], [-2.22, 2.22, 12.54], [-2.22, 0.0, 14.01], [-6.65, 0.0, 14.01], [-4.43, 4.43, 15.73], [-4.43, 0.0, 15.73], [-4.43, 2.22, 17.46], [-4.43, 6.65, 17.46], [-2.22, 6.65, 18.93], [-2.22, 2.22, 18.93], [-2.22, 0.0, 20.39], [-6.65, 0.0, 20.39], [-4.43, 4.43, 22.12], [-4.43, 0.0, 22.12], [-4.43, 2.22, 23.84], [-4.43, 6.65, 23.84], [-2.22, 6.65, 25.31], [-2.22, 2.22, 25.31], [-2.16, 8.86, 26.75], [-6.61, 8.85, 26.74], [-4.49, 4.34, 28.5], [-4.38, 8.68, 28.47], [-4.87, 2.04, 30.18], [-3.99, 6.5, 30.26], [-2.43, 2.16, 30.21], [-6.98, 4.19, 52.91], [-6.09, 6.85, 51.45], [-7.86, 5.96, 50.18], [-5.2, 5.07, 50.18], [-6.98, 4.19, 48.91], [-6.09, 6.85, 47.5], [-6.98, 4.19, 45.74], [-6.09, 6.85, 44.38], [-7.86, 5.96, 43.16], [-5.21, 5.07, 43.16], [-6.98, 4.19, 41.94], [-6.09, 6.85, 40.59], [-6.98, 4.19, 38.83], [-6.09, 6.85, 37.41], [-7.86, 5.96, 36.15], [-5.2, 5.09, 36.14], [-6.98, 4.18, 34.91], [-6.16, 6.84, 33.39], [-3.43, 5.96, 52.91], [-2.55, 8.62, 51.45], [-4.31, 7.73, 50.18], [-1.66, 6.85, 50.18], [-3.43, 5.96, 48.91], [-2.55, 8.62, 47.5], [-3.43, 5.96, 45.74], [-2.55, 8.62, 44.38], [-4.32, 7.73, 43.16], [-1.66, 6.85, 43.16], [-3.43, 5.96, 41.94], [-2.55, 8.62, 40.59], [-3.43, 5.96, 38.83], [-2.55, 8.62, 37.42], [-4.32, 7.74, 36.12], [-1.66, 6.85, 36.14], [-3.42, 5.96, 34.86], [-2.55, 8.67, 33.4], [-5.2, 0.64, 52.91], [-4.32, 3.3, 51.45], [-6.09, 2.41, 50.18], [-3.43, 1.53, 50.18], [-5.2, 0.64, 48.91], [-4.32, 3.3, 47.5], [-5.2, 0.64, 45.74], [-4.32, 3.3, 44.38], [-6.09, 2.42, 43.16], [-3.43, 1.53, 43.16], [-5.2, 0.64, 41.94], [-4.32, 3.3, 40.59], [-5.2, 0.64, 38.83], [-4.31, 3.31, 37.43], [-6.08, 2.42, 36.17], [-3.42, 1.54, 36.16], [-5.19, 0.67, 34.87], [-4.31, 3.36, 33.5], [-1.66, 2.41, 52.91], [-0.77, 5.07, 51.45], [-2.54, 4.19, 50.18], [-8.75, 3.3, 50.18], [-1.66, 2.42, 48.91], [-0.77, 5.07, 47.5], [-1.66, 2.42, 45.74], [-0.77, 5.08, 44.38], [-2.54, 4.19, 43.16], [-8.75, 3.3, 43.16], [-1.66, 2.42, 41.94], [-0.77, 5.07, 40.59], [-1.66, 2.42, 38.83], [-0.77, 5.08, 37.43], [-2.54, 4.2, 36.16], [-8.74, 3.29, 36.17], [-1.65, 2.42, 34.88], [-0.78, 5.01, 33.48], [-8.75, 7.73, 52.91], [-7.86, 1.53, 51.45], [-0.77, 0.64, 50.18], [-6.97, 8.62, 50.18], [-8.75, 7.73, 48.91], [-7.86, 1.53, 47.5], [-8.75, 7.73, 45.74], [-7.86, 1.53, 44.38], [-0.77, 0.64, 43.16], [-6.98, 8.62, 43.16], [-8.75, 7.73, 41.94], [-7.86, 1.53, 40.59], [-8.75, 7.73, 38.83], [-7.86, 1.52, 37.43], [-0.77, 0.64, 36.15], [-6.97, 8.61, 36.14], [-8.76, 7.74, 34.86], [-7.8, 1.5, 33.51]], "relaxed_positions_A": [[-6.64, 2.22, 7.57], [-6.64, 4.67, 7.57], [-2.21, 4.21, 7.57], [-8.85, 8.86, 9.35], [-8.85, 4.43, 9.35], [-0.01, 6.64, 11.1], [-8.85, 2.21, 11.09], [-6.65, 2.22, 12.54], [-6.65, 6.65, 12.54], [-6.65, 4.43, 14.01], [-2.22, 4.43, 14.01], [0.0, 0.0, 15.73], [0.0, 4.43, 15.73], [0.0, 6.65, 17.46], [0.0, 2.22, 17.46], [-6.65, 2.22, 18.93], [-6.65, 6.65, 18.93], [-6.65, 4.43, 20.39], [-2.22, 4.43, 20.39], [0.0, 0.0, 22.12], [0.0, 4.43, 22.12], [0.0, 6.65, 23.84], [0.0, 2.22, 23.84], [-6.65, 2.22, 25.31], [-6.65, 6.65, 25.31], [-6.69, 4.45, 26.77], [-2.24, 4.43, 26.78], [-8.81, 0.07, 28.51], [-0.04, 4.58, 28.53], [-0.07, 6.78, 30.34], [-8.81, 2.33, 30.24], [-6.47, 6.69, 30.64], [-2.21, 6.65, 7.57], [-2.21, 0.24, 7.57], [-6.64, 8.64, 7.57], [-4.42, 4.43, 9.35], [-4.42, 8.86, 9.35], [-4.44, 2.21, 11.1], [-4.42, 6.64, 11.09], [-2.22, 6.65, 12.54], [-2.22, 2.22, 12.54], [-2.22, 0.0, 14.01], [-6.65, 0.0, 14.01], [-4.43, 4.43, 15.73], [-4.43, 0.0, 15.73], [-4.43, 2.22, 17.46], [-4.43, 6.65, 17.46], [-2.22, 6.65, 18.93], [-2.22, 2.22, 18.93], [-2.22, 0.0, 20.39], [-6.65, 0.0, 20.39], [-4.43, 4.43, 22.12], [-4.43, 0.0, 22.12], [-4.43, 2.22, 23.84], [-4.43, 6.65, 23.84], [-2.22, 6.65, 25.31], [-2.22, 2.22, 25.31], [-2.17, 8.86, 26.77], [-6.63, 8.85, 26.75], [-4.49, 4.36, 28.49], [-4.4, 8.72, 28.46], [-4.85, 2.07, 30.19], [-4.02, 6.53, 30.26], [-2.4, 2.18, 30.25], [-6.97, 4.19, 52.8], [-6.08, 6.85, 51.34], [-7.85, 5.96, 50.07], [-5.19, 5.08, 50.07], [-6.97, 4.19, 48.8], [-6.08, 6.85, 47.39], [-6.97, 4.19, 45.63], [-6.08, 6.85, 44.27], [-7.85, 5.96, 43.05], [-5.2, 5.08, 43.05], [-6.97, 4.19, 41.83], [-6.08, 6.85, 40.48], [-6.97, 4.19, 38.72], [-6.08, 6.85, 37.36], [-7.86, 5.96, 36.15], [-5.2, 5.09, 36.14], [-6.98, 4.18, 34.95], [-6.17, 6.84, 33.47], [-3.42, 5.96, 52.8], [-2.54, 8.62, 51.34], [-4.31, 7.73, 50.07], [-1.65, 6.85, 50.07], [-3.43, 5.96, 48.8], [-2.54, 8.62, 47.39], [-3.42, 5.96, 45.63], [-2.54, 8.62, 44.27], [-4.31, 7.73, 43.05], [-1.65, 6.85, 43.05], [-3.43, 5.96, 41.83], [-2.54, 8.62, 40.48], [-3.42, 5.96, 38.72], [-2.54, 8.62, 37.36], [-4.31, 7.73, 36.12], [-1.65, 6.85, 36.14], [-3.41, 5.95, 34.92], [-2.53, 8.68, 33.49], [-5.2, 0.64, 52.8], [-4.31, 3.3, 51.34], [-6.08, 2.42, 50.07], [-3.42, 1.53, 50.07], [-5.2, 0.65, 48.8], [-4.31, 3.3, 47.39], [-5.2, 0.65, 45.63], [-4.31, 3.31, 44.27], [-6.08, 2.42, 43.05], [-3.43, 1.53, 43.05], [-5.2, 0.65, 41.83], [-4.31, 3.3, 40.48], [-5.2, 0.65, 38.72], [-4.31, 3.31, 37.37], [-6.08, 2.42, 36.17], [-3.42, 1.54, 36.16], [-5.19, 0.66, 34.94], [-4.3, 3.37, 33.57], [-1.65, 2.42, 52.8], [-0.77, 5.08, 51.34], [-2.54, 4.19, 50.07], [-8.74, 3.3, 50.07], [-1.65, 2.42, 48.8], [-0.77, 5.08, 47.39], [-1.65, 2.42, 45.63], [-0.77, 5.08, 44.27], [-2.54, 4.19, 43.05], [-8.74, 3.3, 43.05], [-1.65, 2.42, 41.83], [-0.77, 5.08, 40.48], [-1.65, 2.42, 38.72], [-0.76, 5.08, 37.37], [-2.54, 4.2, 36.17], [-8.74, 3.3, 36.17], [-1.65, 2.42, 34.95], [-0.78, 5.0, 33.54], [-8.74, 7.73, 52.8], [-7.85, 1.53, 51.34], [-0.76, 0.65, 50.07], [-6.97, 8.62, 50.07], [-8.74, 7.74, 48.8], [-7.86, 1.53, 47.39], [-8.74, 7.74, 45.63], [-7.85, 1.53, 44.27], [-0.77, 0.65, 43.05], [-6.97, 8.62, 43.05], [-8.74, 7.73, 41.83], [-7.86, 1.53, 40.48], [-8.74, 7.74, 38.72], [-7.85, 1.52, 37.37], [-0.77, 0.64, 36.16], [-6.96, 8.61, 36.15], [-8.75, 7.74, 34.93], [-7.78, 1.49, 33.58]], "largest_force_eV_per_A": 0.025}, "notes_on_the_results": {"warnings": ["CdZnTe₂'s bare levels, and so the dipole, are those of its partly filled plane, and may be far from a real surface's. So may the line-up, where the crystals hardly bond.", "The joined cell has rearranged, moving an atom of Zn in CdZnTe₂ by 1.5 Å, and another search could end elsewhere.", "Alone, the slab of CdZnTe₂ has rearranged, moving an atom of Zn by 1.4 Å, much as in the joined cell. Its bare levels are that slab's, and the work is measured against it."]}, "run_times": ["structure search with the learned potential PET-MAD and D3 (154 atoms): 220 s on 16 vCPUs (AMD EPYC).", "r²SCAN+rVV10 potentials and edges of a bulk crystal in our DFT code, 2 runs (4 to 6 atoms): 5 s each on 16 vCPUs (AMD EPYC).", "HSE06 band edges of a bulk crystal in our DFT code (4 atoms): 8 s on 16 vCPUs (AMD EPYC).", "HSE06 band edges of a bulk crystal in our DFT code (6 atoms): 30 s on 16 vCPUs (Intel Xeon).", "r²SCAN+rVV10 relaxation of a slab in our DFT code, 3 runs (64 to 154 atoms): 36 to 1,282 s each on 16 vCPUs (AMD EPYC, Intel Xeon).", "r²SCAN+rVV10 single point of a slab in our DFT code (154 atoms): 475 s on 60 vCPUs (Intel Xeon).", "r²SCAN+rVV10 single point of a slab in our DFT code, 2 runs (64 to 90 atoms): 116 to 121 s each on 16 vCPUs (AMD EPYC)."]}